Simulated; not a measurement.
{"series": "Adsorption of the compounds MMe3 on fluorinated wurtzite ZnO(10-10), with 11.9 F per nm²", "what_changes": "the central atom M", "about": "These values are gathered from the members' own records, and the series may have further members that aren't given here. A pair of members is compared in the methods that have both. The methods disagree on it if two put it in opposite orders, each by more than any stated margin, and it's otherwise too close to tell if one is within that margin. Signs are counted likewise. A percentage is null where the mean size is within the margin. Agreement between methods doesn't show that they're right.", "quantities": [{"quantity": "adsorption energy, in eV", "methods_and_checks": ["Plane-wave PAW DFT, with one adsorbate in a periodic slab's cell. A learned potential proposed the poses, r²SCAN+rVV10 relaxed the best, and the other functionals took its lowest structure, which they relaxed again on metals and left as it was elsewhere, so another form may be lower in them. Each value is for the lowest structure found in which the adsorbate stays whole, counted from the clean slab and the free adsorbate, and is negative for binding. A member that reacted in every start, or in effect in its lowest structure, is missing. Reactions weren't searched for and no barrier was calculated, so a member with no remark on a lower product may be only metastable too. Members can also differ in their cell, as each one's coverage shows, and unlike surfaces in their slab's thickness and in how fully they're ended."], "members": [{"member": "AlMe3", "note": "0.7 per nm²; Al bonded to the surface's F at 1.78 Å, with 1 Zn–O bond of the slab opened; counted from a metastable form of the clean slab; counted from the monomer, though its vapour can be largely dimers; its class is unchecked against measurements", "r²SCAN+rVV10": -1.64, "rev-vdW-DF2": -1.49, "RPBE-D3": -1.45, "HSE06-D3": -1.6, "ωB97M-V": -1.55}, {"member": "GaMe3", "note": "0.7 per nm²; C bonded to the surface's Zn at 1.99 Å, with 1 Ga–C bond much stretched, with 1 Zn–O bond of the slab opened; counted from a metastable form of the clean slab; the search also met a lower product of a reaction, at -1.56 eV in r²SCAN+rVV10; its class is unchecked against measurements; its own record has a doubt", "r²SCAN+rVV10": -1.07, "rev-vdW-DF2": -0.94, "RPBE-D3": -0.88, "HSE06-D3": -0.95, "ωB97M-V": -0.96}, {"member": "InMe3", "note": "0.7 per nm²; C bonded to the surface's Zn at 1.98 Å, with 1 In–C bond much stretched, with 1 Zn–O bond of the slab opened; counted from a metastable form of the clean slab; the search also met a lower product of a reaction, at -1.88 eV in r²SCAN+rVV10; its class is unchecked against measurements; its own record has a doubt", "rev-vdW-DF2": -1.23, "RPBE-D3": -1.19, "HSE06-D3": -1.23, "ωB97M-V": -1.29}]}]}